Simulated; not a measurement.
{"property": "nucleation of a metal on a surface: a small cluster, flat against heaped", "metal": "Rh", "atoms": 6, "substrate": "α-cristobalite SiO₂(101) with 4.9 single silanols per nm²", "series": ["Rh clusters on α-cristobalite SiO₂(101) with 4.9 single silanols per nm², by the number of atoms", "Clusters of 6 atoms on α-cristobalite SiO₂(101) with 4.9 single silanols per nm², by the metal", "Clusters of 6 Rh atoms, by the substrate"], "slab": "The slab was cut from the bulk crystal, with two sheets of tetrahedra. Its lowest layers are held at the bulk's places, and their cut bonds are capped with H. Its top was annealed with the learned potential PET-MAD-S 1.6, and r²SCAN+rVV10 then chose among several forms. Its cell has 112 atoms.", "method": "Plane-wave PAW DFT, with a dipole correction, a 2×2 k-mesh and 0.03 eV of Gaussian smearing, from which the energies are extrapolated to none. r²SCAN+rVV10 (cutoff 570 eV) chose the structures. PBEsol (510 eV) and rev-vdW-DF2 (510 eV) relaxed those again wherever they give a value, with no wider search. All are on r²SCAN+rVV10's lattice. HSE06+D3(BJ) (510 eV) gives single points on r²SCAN+rVV10's structures. In the DFT code each final energy had a search for lower electronic states with collinear spins, which doesn't try every magnetic order. There is no spin–orbit, zero-point or thermal term, and no vibrations were calculated. The free atom is in each method's lowest state, which needn't be the real atom's.", "search": "The learned potentials PET-MAD-S v1.6.0 and PET-OMat-S v1.0.0 (with D3) and a third one relaxed 562 random, grown and altered starts, and any that split or came within 4.3 Å of its periodic image was dropped. r²SCAN+rVV10 at 450 eV on a 1×1 k-mesh shifted off Γ began to relax 13 of their low structures, and went on with 4, of which 2 had the full settings. A potential also chose some of the relaxations' steps, but every structure here ends on DFT's own forces (at most 0.06 eV/Å, or 0.08 in the other relaxed methods).", "definitions": "A cluster is heaped if an atom sits on top of others, or stands over 1.2 Å above one and clearly further from the slab, so an upright one counts. Any other is called flat, and can be tilted, puckered or even three-dimensional. Either may be a saddle. One under which a bond of the slab has parted counts apart, as reacted. Reactions, alloying and defects weren't searched for. But for their difference, the energies are of the lower of flat and heaped, and a positive binding is a gain.", "known_errors": "This method missed our own marks against measurements. In r²SCAN+rVV10, dimers' binding on metals had a median error of 47% (0.09 eV; always guessing the measured median gives 34%), too strong in 6 of 14, with the right sign in 10 of 11 changes over 0.1 eV. Lone atoms' binding, nearly all on metals, had a median error of 26% (0.53 eV; always guessing the measured median gives 15%), too strong in 21 of 26, with the right sign in 48 of 62 changes over 0.1 eV. Whether the flat cluster of six is the lower gave the observed wetting in 50 of 59 pairs, and wrongly said 'wets' in 9 and 'does not wet' in 0, while guessing that metals alone are wetted gets 50. No nitride, silica or passivated face was among these. A search of twice the effort from another seed, on 25 random pairs of this sort, ended over 0.1 eV lower for 8 of 129 structures and as much higher for 1 (by at most 1.2 eV, or 11% of that one's binding against free atoms). It found 6 forms that the first hadn't, and missed 3. With a denser mesh (and a metal one layer thicker) or a wider sheet, the binding per atom of 12 clusters of four against free atoms moved by at most 0.09 eV (2%). Heaped less flat moved by at most 0.11 eV (10% of its mean size), but for one case whose new search missed the lowest heap, by 2.0 eV.", "doubts": ["Some of these results are doubtful; see the notes after them."], "energies_eV": {"binding per atom, against lone adatoms": {"r²SCAN+rVV10": 1.9, "PBEsol": 2.07, "rev-vdW-DF2": 2.08, "HSE06+D3(BJ)": 1.61}, "binding of the last atom, against a lone adatom": {"r²SCAN+rVV10": 2.94, "PBEsol": 2.86, "rev-vdW-DF2": 2.83}, "energy per atom over the bulk metal": {"r²SCAN+rVV10": 2.62, "PBEsol": 2.77, "rev-vdW-DF2": 2.6}, "binding per atom, against free atoms": {"r²SCAN+rVV10": 3.17, "PBEsol": 3.91, "rev-vdW-DF2": 3.51, "HSE06+D3(BJ)": 2.59}, "binding against two clusters, of 4 and 2 atoms": {"r²SCAN+rVV10": 4.01, "rev-vdW-DF2": 3.89, "HSE06+D3(BJ)": 3.62}, "binding against two clusters, of 3 and 3 atoms": {"r²SCAN+rVV10": 4.14, "PBEsol": 4.63, "rev-vdW-DF2": 4.12}}, "agreement_on_the_sign": {"binding per atom, against lone adatoms": "all 4 methods agree"}, "forms_not_found": {"flat": "Of the flat structures that r²SCAN+rVV10 followed, 2 became heaped."}, "structures_in_r²SCAN+rVV10": {"surface_cell_ang": [[12.86, 0.0], [-2.05, 12.69]], "heaped": {"shape": "three-dimensional", "raised_atoms": 3, "distances_between_neighbours_ang": [2.49, 2.49, 2.52, 2.52, 2.52, 2.53, 2.53, 2.53, 2.53, 2.56, 2.56, 2.57], "each_atom's_nearest_in_the_slab_ang": ["O 2.62, H 2.65", "O 2.30", "H 2.75", "O 2.31, H 2.55", "O 4.24", "H 2.39"], "heights_over_the_clean_slab's_highest_atom_but_H_ang": [0.9, 1.43, 2.9, 0.54, 3.3, 2.45], "largest_move_of_a_slab_atom_but_H_ang": 0.4, "bader_charge_e": 0.16, "atoms'_Hirshfeld_moments_muB": [1.6, 1.6, 1.7, 1.4, 1.7, 1.7], "moment_of_the_cell_muB": 10.0, "highest_filled_and_lowest_empty_level_on_the_mesh_from_the_vacuum_eV": [-3.94, -3.6], "binding_within_the_cluster_lifted_off_and_frozen_eV": 17.01, "binding_of_that_frozen_cluster_to_the_slab_eV": 2.01, "distance_to_its_periodic_image_ang": 10.1, "atoms_from_its_middle_ang": ["Rh 1.46 -0.28 -1.02", "Rh -0.68 -1.59 -0.49", "Rh -1.47 0.26 0.98", "Rh -0.79 0.82 -1.38", "Rh 0.80 -0.77 1.38", "Rh 0.68 1.57 0.53"], "nearest_slab_atoms_ang": ["O -0.10 -3.33 -1.88", "O -2.07 1.47 -3.18", "H 1.61 2.32 -1.54", "H -3.09 -0.27 -1.18", "O 1.62 -1.71 -3.20", "H 0.32 -4.16 -1.61", "O 0.35 1.64 -4.17", "O 2.69 0.66 -3.74", "H -2.78 -3.57 -1.72", "O -3.82 -0.03 -1.80", "Si 0.29 -2.64 -3.32", "Si -1.12 2.29 -4.25", "Si -3.44 0.55 -3.25", "O -0.99 -1.77 -3.72", "O 1.98 2.83 -2.31"]}}, "states_in_HSE06+D3(BJ)": {"heaped": {"moment_of_the_cell_muB": 8.0, "highest_filled_and_lowest_empty_level_on_the_mesh_from_the_vacuum_eV": [-3.95, -3.1]}, "clean slab": {"band_edges_from_the_vacuum_on_a_2x2_mesh_through_Gamma_eV": [-9.17, -1.4]}}, "lone_adatom": {"binding_against_the_free_atom_eV": {"r²SCAN+rVV10": 1.27, "PBEsol": 1.84, "rev-vdW-DF2": 1.43, "HSE06+D3(BJ)": 0.99}, "in_r²SCAN+rVV10": {"each_atom's_nearest_in_the_slab_ang": ["H 1.94, O 2.20, O 2.29, O 2.39"], "heights_over_the_clean_slab's_highest_atom_but_H_ang": [0.27], "largest_move_of_a_slab_atom_but_H_ang": 0.42, "bader_charge_e": 0.1, "atoms'_Hirshfeld_moments_muB": [1.0], "moment_of_the_cell_muB": 1.0, "highest_filled_and_lowest_empty_level_on_the_mesh_from_the_vacuum_eV": [-3.92, -2.16]}}, "free_atom's_unpaired_electrons": {"r²SCAN+rVV10": 3.0, "PBEsol": 3.0, "rev-vdW-DF2": 3.0, "HSE06+D3(BJ)": 3.0}, "bulk_metal_cohesive_energy_eV": {"r²SCAN+rVV10": 5.79, "PBEsol": 6.67, "rev-vdW-DF2": 6.11}, "clean_slab_in_r²SCAN+rVV10": {"band_edges_from_the_vacuum_on_a_2x2_mesh_through_Gamma_eV": [-8.31, -1.59]}, "other_runs": "Those of the lone adatom, the clean slab and the other references are in this pair's record of two atoms, and each smaller cluster's in its own.", "notes_on_the_results": {"doubts": ["Under the lone adatom, a slab atom over 4.5 Å away moved by 1.4 Å, so its energy may include a change of the surface itself.", "Under the heaped cluster of 5, a slab atom over 4.5 Å away moved by 1.3 Å, so its energy may include a change of the surface itself.", "Under the heaped cluster, a slab atom over 4.5 Å away moved by 0.4 Å, so its energy may include a change of the surface itself.", "The lone adatom is only metastable. A separate search found one that stretches or opens a bond of the surface, and is more strongly bound by 0.80 eV in PBEsol (30% of its binding), 0.88 eV in rev-vdW-DF2 (38% of its binding) and 0.94 eV in r²SCAN+rVV10 (42% of its binding).", "With 2, 3, 4 and 5 Rh a reacted structure lies lower in r²SCAN+rVV10, so the intact ones that the energies use are only metastable."]}, "run_times": ["relaxations with a learned potential, and not DFT, 4 runs (118 atoms): 1 to 36 s each on one shared H100.", "search for a cluster's structures on the learned potential PET-MAD-S v1.6.0 (118 atoms): 1,920 s on 8 vCPUs (AMD EPYC).", "search for a cluster's structures on the learned potential PET-OMat-S v1.0.0 (118 atoms): 1,159 s on 8 vCPUs (Intel Xeon).", "r²SCAN+rVV10 points of a first look at a cluster (first steps chosen on PET-MAD-S v1.6.0, corrected to them), in the DFT code, 3 runs (118 atoms): 318 to 688 s each on 8 vCPUs (AMD EPYC, Intel Xeon).", "r²SCAN+rVV10 points of a first look at a cluster (first steps chosen on PET-OMat-S v1.0.0, corrected to them), in the DFT code, 3 runs (118 atoms): 332 to 414 s each on 8 vCPUs (AMD EPYC, Intel Xeon).", "r²SCAN+rVV10 points of a first look at a cluster, in the DFT code, 7 runs (118 atoms): 251 to 609 s each on 8 vCPUs (AMD EPYC, Intel Xeon).", "r²SCAN+rVV10 points that relax a cluster (first steps chosen on PET-MAD-S v1.6.0, corrected to them), in the DFT code (118 atoms): 1,567 s on 8 vCPUs (Intel Xeon).", "r²SCAN+rVV10 points that relax a cluster, in the DFT code, 3 runs (118 atoms): 202 to 1,680 s each on 8 vCPUs (AMD EPYC, Intel Xeon).", "r²SCAN+rVV10 points that relax a cluster, with the search for lower states (first steps chosen on PET-MAD-S v1.6.0, corrected to them), in the DFT code (118 atoms): 1,737 s on 16 vCPUs (AMD EPYC).", "r²SCAN+rVV10 points that relax a cluster, with the search for lower states, in the DFT code (118 atoms): 1,440 s on 16 vCPUs (Intel Xeon).", "PBEsol points that relax a cluster, with the search for lower states, in the DFT code (118 atoms): 300 s on 16 vCPUs (AMD EPYC).", "rev-vdW-DF2 points that relax a cluster, with the search for lower states, in the DFT code (118 atoms): 337 s on 16 vCPUs (AMD EPYC).", "HSE06+D3(BJ) single point of a cluster on its slab, with the search for lower states, in the DFT code (118 atoms): 128 s on one H200.", "r²SCAN+rVV10 single points of a cluster lifted off its slab, with the search for lower states, in the DFT code (6 atoms): 944 s on 8 vCPUs (Intel Xeon)."]}